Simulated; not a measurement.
{"property": "nucleation of a metal on a surface: a small cluster, flat against heaped", "metal": "Fe", "atoms": 2, "substrate": "monolayer MoSe₂", "series": ["Fe clusters on monolayer MoSe₂, by the number of atoms", "Clusters of 2 atoms on monolayer MoSe₂, by the metal", "Clusters of 2 Fe atoms, by the substrate"], "slab": "It's one free-standing layer. Its cell has 48 atoms.", "method": "Plane-wave PAW DFT, with a dipole correction, a 2×2 k-mesh and 0.03 eV of Gaussian smearing, from which the energies are extrapolated to none. r²SCAN+rVV10 (cutoff 510 eV) chose the structures. PBEsol (420 eV) and rev-vdW-DF2 (420 eV) relaxed those again wherever they give a value, with no wider search. Each of these has its own lattice constant. HSE06+D3(BJ) (420 eV) gives single points on r²SCAN+rVV10's structures. In the DFT code each final energy had a search for lower electronic states with collinear spins, which doesn't try every magnetic order. There is no spin–orbit, zero-point or thermal term, and no vibrations were calculated. The free atom is in each method's lowest state, which needn't be the real atom's.", "search": "The learned potentials PET-MAD-S v1.6.0 and PET-OMat-S v1.0.0 (with D3) and a third one relaxed 350 random, grown and altered starts, and any that split or came within 4.3 Å of its periodic image was dropped. r²SCAN+rVV10 at 450 eV on a 1×1 k-mesh shifted off Γ began to relax 16 of their low structures, and went on with 7, of which 4 had the full settings. A potential also chose some of the relaxations' steps, but every structure here ends on DFT's own forces (at most 0.06 eV/Å, or 0.08 in the other relaxed methods).", "definitions": "A cluster is heaped if an atom sits on top of others, or stands over 1.2 Å above one and clearly further from the slab, so an upright one counts. Any other is called flat, and can be tilted, puckered or even three-dimensional. Either may be a saddle. One under which a bond of the slab has parted counts apart, as reacted. Reactions, alloying and defects weren't searched for. But for their difference, the energies are of the lower of flat and heaped, and a positive binding is a gain.", "known_errors": "This method missed our own marks against measurements. In r²SCAN+rVV10, dimers' binding on metals had a median error of 47% (0.09 eV; always guessing the measured median gives 34%), too strong in 6 of 14, with the right sign in 10 of 11 changes over 0.1 eV. Lone atoms' binding, nearly all on metals, had a median error of 26% (0.53 eV; always guessing the measured median gives 15%), too strong in 21 of 26, with the right sign in 48 of 62 changes over 0.1 eV. Whether the flat cluster of six is the lower gave the observed wetting in 50 of 59 pairs, and wrongly said 'wets' in 9 and 'does not wet' in 0, while guessing that metals alone are wetted gets 50. No nitride, silica or passivated face was among these. A search of twice the effort from another seed, on 25 random pairs of this sort, ended over 0.1 eV lower for 8 of 129 structures and as much higher for 1 (by at most 1.2 eV, or 11% of that one's binding against free atoms). It found 6 forms that the first hadn't, and missed 3. With a denser mesh (and a metal one layer thicker) or a wider sheet, the binding per atom of 12 clusters of four against free atoms moved by at most 0.09 eV (2%). Heaped less flat moved by at most 0.11 eV (10% of its mean size), but for one case whose new search missed the lowest heap, by 2.0 eV.", "doubts": ["Some of these results are doubtful; see the notes after them."], "note": "Its flat form's atoms differ in height by 1.3 Å, so that form isn't a level layer.", "energies_eV": {"heaped less flat, for the whole cluster (positive if flat is lower)": {"r²SCAN+rVV10": 0.03, "PBEsol": 0.16, "rev-vdW-DF2": 0.04, "HSE06+D3(BJ)": -0.01}, "binding per atom, against lone adatoms": {"r²SCAN+rVV10": 0.17, "PBEsol": 0.13, "rev-vdW-DF2": 0.25, "HSE06+D3(BJ)": 0.32}, "binding of the last atom, against a lone adatom": {"r²SCAN+rVV10": 0.34, "PBEsol": 0.27, "rev-vdW-DF2": 0.5, "HSE06+D3(BJ)": 0.64}, "energy per atom over the bulk metal": {"r²SCAN+rVV10": 3.05, "PBEsol": 3.12, "rev-vdW-DF2": 2.93}, "binding per atom, against free atoms": {"r²SCAN+rVV10": 1.83, "PBEsol": 2.54, "rev-vdW-DF2": 2.1, "HSE06+D3(BJ)": 1.2}}, "agreement_on_the_sign": {"heaped less flat, for the whole cluster (positive if flat is lower)": "too close to tell, as a value is within 0.05 eV of zero", "binding per atom, against lone adatoms": "all 4 methods agree"}, "reacted_over_the_lowest_intact_in_r²SCAN+rVV10_eV": -2.32, "structures_in_r²SCAN+rVV10": {"surface_cell_ang": [[13.22, 0.0], [6.61, 11.44]], "flat": {"shape": "a line", "raised_atoms": 0, "distances_between_neighbours_ang": [2.22], "each_atom's_nearest_in_the_slab_ang": ["Se 2.31, Se 2.31, Se 2.39", "Se 2.42"], "heights_over_the_clean_slab's_highest_atom_but_H_ang": [1.19, 2.48], "largest_move_of_a_slab_atom_but_H_ang": 0.19, "bader_charge_e": 0.62, "atoms'_Hirshfeld_moments_muB": [2.6, 3.6], "moment_of_the_cell_muB": 6.0, "highest_filled_and_lowest_empty_level_on_the_mesh_from_the_vacuum_eV": [-4.44, -3.81], "binding_within_the_cluster_lifted_off_and_frozen_eV": 1.79, "binding_of_that_frozen_cluster_to_the_slab_eV": 1.87, "distance_to_its_periodic_image_ang": 11.8, "atoms_from_its_middle_ang": ["Fe 0.00 0.90 -0.64", "Fe 0.00 -0.90 0.64"], "nearest_slab_atoms_ang": ["Se -1.79 1.87 -1.73", "Se 1.80 1.87 -1.73", "Se 0.01 -1.21 -1.76", "Mo 0.00 0.84 -3.36"]}, "heaped": {"shape": "a line", "raised_atoms": 1, "distances_between_neighbours_ang": [2.19], "each_atom's_nearest_in_the_slab_ang": ["Se 3.83", "Se 2.34, Se 2.34, Se 2.35"], "heights_over_the_clean_slab's_highest_atom_but_H_ang": [3.4, 1.22], "largest_move_of_a_slab_atom_but_H_ang": 0.19, "bader_charge_e": 0.47, "atoms'_Hirshfeld_moments_muB": [3.8, 2.4], "moment_of_the_cell_muB": 6.0, "highest_filled_and_lowest_empty_level_on_the_mesh_from_the_vacuum_eV": [-4.17, -3.54], "binding_within_the_cluster_lifted_off_and_frozen_eV": 1.78, "binding_of_that_frozen_cluster_to_the_slab_eV": 1.85, "distance_to_its_periodic_image_ang": 13.2, "atoms_from_its_middle_ang": ["Fe 0.06 0.04 1.09", "Fe -0.06 -0.04 -1.09"], "nearest_slab_atoms_ang": ["Se -1.85 0.94 -2.23", "Se -0.10 -2.08 -2.23", "Se 1.72 0.98 -2.23", "Mo -0.08 -0.05 -3.85"]}, "reacted": {"shape": "a line", "distances_between_neighbours_ang": [2.32], "each_atom's_nearest_in_the_slab_ang": ["Se 2.39, Mo 2.61, Mo 2.61", "Se 2.24, Se 2.44, Se 2.45"], "heights_over_the_clean_slab's_highest_atom_but_H_ang": [0.15, 1.27], "slab_bonds_parted": {"Mo–Se": 3}, "largest_move_of_a_slab_atom_but_H_ang": 2.54, "bader_charge_e": 1.1, "atoms'_Hirshfeld_moments_muB": [3.1, 3.1], "moment_of_the_cell_muB": 6.0, "highest_filled_and_lowest_empty_level_on_the_mesh_from_the_vacuum_eV": [-5.36, -4.58], "distance_to_its_periodic_image_ang": 11.6, "atoms_from_its_middle_ang": ["Fe 0.00 -1.02 -0.56", "Fe 0.00 1.02 0.56"], "nearest_slab_atoms_ang": ["Se -0.01 -0.83 1.82", "Se 1.69 2.22 -0.73", "Se -1.69 2.22 -0.74", "Mo 1.65 -1.59 -2.50", "Mo -1.65 -1.59 -2.50", "Mo 0.00 1.19 -2.36", "Se 1.61 -3.43 -0.77", "Se -1.61 -3.43 -0.77", "Se 3.25 -0.64 -0.78", "Se -3.25 -0.64 -0.78"]}}, "states_in_HSE06+D3(BJ)": {"flat": {"moment_of_the_cell_muB": 6.0, "highest_filled_and_lowest_empty_level_on_the_mesh_from_the_vacuum_eV": [-4.37, -3.47]}, "heaped": {"moment_of_the_cell_muB": 6.0, "highest_filled_and_lowest_empty_level_on_the_mesh_from_the_vacuum_eV": [-4.24, -3.28]}, "clean slab": {"band_edges_from_the_vacuum_on_a_3x3_mesh_through_Gamma_eV": [-5.72, -3.81]}, "D3's_part_of_heaped_less_flat_which_can_jump_with_coordination_eV": 0.13}, "lone_adatom": {"binding_against_the_free_atom_eV": {"r²SCAN+rVV10": 1.66, "PBEsol": 2.4, "rev-vdW-DF2": 1.85, "HSE06+D3(BJ)": 0.88}, "in_r²SCAN+rVV10": {"each_atom's_nearest_in_the_slab_ang": ["Se 2.26, Se 2.26, Se 2.26, Mo 2.59"], "heights_over_the_clean_slab's_highest_atom_but_H_ang": [1.01], "largest_move_of_a_slab_atom_but_H_ang": 0.2, "bader_charge_e": 0.57, "atoms'_Hirshfeld_moments_muB": [2.5], "moment_of_the_cell_muB": 2.0, "highest_filled_and_lowest_empty_level_on_the_mesh_from_the_vacuum_eV": [-4.53, -3.67]}}, "free_atom's_unpaired_electrons": {"r²SCAN+rVV10": 4.0, "PBEsol": 4.0, "rev-vdW-DF2": 4.0, "HSE06+D3(BJ)": 4.0}, "bulk_metal_cohesive_energy_eV": {"r²SCAN+rVV10": 4.88, "PBEsol": 5.66, "rev-vdW-DF2": 5.03}, "clean_slab_in_r²SCAN+rVV10": {"band_edges_from_the_vacuum_on_a_3x3_mesh_through_Gamma_eV": [-5.58, -4.01]}, "notes_on_the_results": {"doubts": ["With 2 Fe a reacted structure lies lower in r²SCAN+rVV10, so the intact ones that the energies use are only metastable."]}, "run_times": ["relaxations with a learned potential, and not DFT, 6 runs (49 to 50 atoms): 1 to 9 s each on one shared H100.", "search for a cluster's structures on the learned potential PET-MAD-S v1.6.0, 2 runs (49 to 50 atoms): 90 to 183 s each on 8 vCPUs (AMD EPYC, Intel Xeon).", "search for a cluster's structures on the learned potential PET-OMat-S v1.0.0, 2 runs (49 to 50 atoms): 64 to 173 s each on 8 vCPUs (AMD EPYC).", "r²SCAN+rVV10 points of a first look at a cluster, in the DFT code, 7 runs (49 to 50 atoms): 12 to 21 s each on one H100.", "r²SCAN+rVV10 points of a first look at a cluster (first steps chosen on PET-MAD-S v1.6.0, corrected to them), in the DFT code, 10 runs (49 to 50 atoms): 18 to 27 s each on one H100.", "r²SCAN+rVV10 points of a first look at a cluster (first steps chosen on PET-OMat-S v1.0.0, corrected to them), in the DFT code, 6 runs (49 to 50 atoms): 20 to 25 s each on one H100.", "r²SCAN+rVV10 points that relax a cluster (first steps chosen on PET-MAD-S v1.6.0, corrected to them), in the DFT code, 3 runs (49 to 50 atoms): 18 to 27 s each on one H100.", "r²SCAN+rVV10 points that relax a cluster (first steps chosen on PET-OMat-S v1.0.0, corrected to them), in the DFT code, 3 runs (49 to 50 atoms): 14 to 23 s each on one H100.", "r²SCAN+rVV10 points that relax a cluster, in the DFT code, 4 runs (49 to 50 atoms): 13 to 33 s each on one H100.", "r²SCAN+rVV10 points that relax a cluster, with the search for lower states (first steps chosen on PET-MAD-S v1.6.0, corrected to them), in the DFT code, 3 runs (49 to 50 atoms): 31 to 48 s each on one H100.", "r²SCAN+rVV10 points that relax a cluster, with the search for lower states (first steps chosen on PET-OMat-S v1.0.0, corrected to them), in the DFT code, 2 runs (50 atoms): 49 to 64 s each on one H100.", "PBEsol points that relax a cluster, with the search for lower states (first steps chosen on PET-MAD-S v1.6.0, corrected to them), in the DFT code, 2 runs (49 to 50 atoms): 34 to 35 s each on one H100.", "rev-vdW-DF2 points that relax a cluster, with the search for lower states (first steps chosen on PET-MAD-S v1.6.0, corrected to them), in the DFT code, 2 runs (49 to 50 atoms): 33 to 36 s each on one H100.", "HSE06+D3(BJ) single point of a cluster on its slab, with the search for lower states, in the DFT code, 3 runs (49 to 50 atoms): 66 to 128 s each on one H100.", "r²SCAN+rVV10 single points of a cluster lifted off its slab, with the search for lower states, in the DFT code, 2 runs (2 atoms): 17 s each on one H100.", "PBEsol points that relax a cluster, with the search for lower states (first steps chosen on PET-OMat-S v1.0.0, corrected to them), in the DFT code (50 atoms): 36 s on one H100.", "rev-vdW-DF2 points that relax a cluster, with the search for lower states (first steps chosen on PET-OMat-S v1.0.0, corrected to them), in the DFT code (50 atoms): 42 s on one H100.", "r²SCAN+rVV10 scan of a sheet's lattice constant in the DFT code (3 atoms): 17 s on 8 vCPUs (AMD EPYC).", "r²SCAN+rVV10 relaxation of a clean slab (48 atoms): 261 s on 16 vCPUs (AMD EPYC).", "test of whether clusters break a slab's bonds, on the learned potential PET-MAD-S v1.6.0 (52 atoms): 66 s on 4 vCPUs (AMD EPYC).", "test of whether clusters break a slab's bonds, on the learned potential PET-OMat-S v1.0.0 (52 atoms): 84 s on 4 vCPUs (AMD EPYC).", "drawing of a cluster's random starts, 14 runs (49 to 54 atoms): 2 to 3 s each on 4 vCPUs (AMD EPYC, Intel Xeon).", "PBEsol scan of a sheet's lattice constant in the DFT code (3 atoms): 14 s on 8 vCPUs (AMD EPYC).", "PBEsol relaxation of a clean slab, 2 runs (48 atoms): 10 to 59 s each on 16 vCPUs (AMD EPYC).", "rev-vdW-DF2 scan of a sheet's lattice constant in the DFT code (3 atoms): 22 s on 8 vCPUs (AMD EPYC).", "rev-vdW-DF2 relaxation of a clean slab, 2 runs (48 atoms): 15 to 73 s each on 16 vCPUs (AMD EPYC).", "r²SCAN+rVV10 single point of a clean slab, with the search for lower states, in the DFT code (48 atoms): 848 s on 16 vCPUs (Intel Xeon).", "r²SCAN+rVV10 states of a free atom in the DFT code (1 atoms): 74 s on 8 vCPUs (AMD EPYC).", "r²SCAN+rVV10 relaxation of a bulk metal in the DFT code (1 atoms): 10 s on 8 vCPUs (AMD EPYC).", "r²SCAN+rVV10 single point of a clean slab, for its band edges, in the DFT code (48 atoms): 8 s on one H100.", "PBEsol single point of a clean slab, with the search for lower states, in the DFT code (48 atoms): 48 s on 16 vCPUs (AMD EPYC).", "PBEsol states of a free atom in the DFT code (1 atoms): 20 s on 8 vCPUs (AMD EPYC).", "PBEsol relaxation of a bulk metal in the DFT code (1 atoms): 8 s on 8 vCPUs (AMD EPYC).", "rev-vdW-DF2 single point of a clean slab, with the search for lower states, in the DFT code (48 atoms): 58 s on 16 vCPUs (AMD EPYC).", "rev-vdW-DF2 states of a free atom in the DFT code (1 atoms): 234 s on 8 vCPUs (AMD EPYC).", "rev-vdW-DF2 relaxation of a bulk metal in the DFT code (1 atoms): 9 s on 8 vCPUs (AMD EPYC).", "HSE06+D3(BJ) single point of a clean slab, with the search for lower states, in the DFT code (48 atoms): 37 s on one H200.", "HSE06+D3(BJ) states of a free atom in the DFT code (1 atoms): 105 s on 8 vCPUs (AMD EPYC 9755).", "HSE06+D3(BJ) single point of a clean slab, for its band edges, in the DFT code (48 atoms): 8 s on one H200."]}